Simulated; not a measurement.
{"series": "Diffusion of Nb in place of Ni, with one Ni vacancy, along grain boundaries of NiSi (MnP type)", "what_changes": "the boundary", "about": "These values are gathered from the members' own records, and the series may have further members that aren't given here. A pair of members is compared in the methods that have both. The methods disagree on it if two put it in opposite orders, each by more than any stated margin, and it's otherwise too close to tell if one is within that margin. Signs are counted likewise. A percentage is null where the mean size is within the margin. Agreement between methods doesn't show that they're right.", "quantities": [{"quantity": "migration barrier in the easiest direction, in eV", "methods_and_checks": ["r²SCAN forms and saddles in the DFT code, from a learned potential's search, with the other methods as single points on those structures, scaled to their own lattices. They're at 0 K, with one defect in a small periodic cell. Each migration barrier counts from the lowest state in its own cell, so a boundary that binds the mover can have a higher one than the crystal and still carry more. A migration barrier leaves out the cost of forming the defect. Antisites weren't sought beside a guest, while one of the host's own defects stands for any small group that was found with that atom less or more. Too few measurements could be compared to pass or fail our migration barriers in conducting compounds. The mean error of r²SCAN was 1.56 eV for 3 loosely measured activation energies of guests in films of TiN (205% of their size, with all of ours too high). Such measurements disagree widely, and a film may have open gaps between its grains."], "members": [{"member": "(011) twin boundary", "note": "For Nb in place of Ni, with one Ni vacancy, at the boundary: its route along [100] passes a form with an atom on another element's site, and such routes weren't sought systematically.", "r²SCAN": 2.36, "PBEsol": 2.31, "RPBE": 2.01}, {"member": "(110) twin boundary", "note": "For Nb in place of Ni, with one Ni vacancy, at the boundary: its route along [001] passes a form with an atom on another element's site, and such routes weren't sought systematically.", "r²SCAN": 2.36, "PBEsol": 2.33, "RPBE": 2.14}], "agreement": {"margin": 0.05, "all methods": {"on_each_member's_sign": {"agree": 2, "disagree": 0}, "on_each_pair's_order": {"agree": 0, "disagree": 0, "too_close_to_tell": 1}}, "PBEsol against r²SCAN": {"on_each_member's_sign": {"agree": 2, "disagree": 0}, "on_each_pair's_order": {"agree": 0, "disagree": 0, "too_close_to_tell": 1}, "mean_difference": -0.04, "mean_absolute_difference_as_percent_of_the_mean_size": 1.7, "mean_absolute_difference_in_changes_between_members_as_percent_of_their_mean_size": null}, "RPBE against r²SCAN": {"on_each_member's_sign": {"agree": 2, "disagree": 0}, "on_each_pair's_order": {"agree": 0, "disagree": 0, "too_close_to_tell": 1}, "mean_difference": -0.285, "mean_absolute_difference_as_percent_of_the_mean_size": 12.1, "mean_absolute_difference_in_changes_between_members_as_percent_of_their_mean_size": null}}}, {"quantity": "segregation energy of the lowest state, in eV (negative where it's bound)", "methods_and_checks": ["r²SCAN forms and saddles in the DFT code, from a learned potential's search, with the other methods as single points on those structures, scaled to their own lattices. They're at 0 K, with one defect in a small periodic cell. Each migration barrier counts from the lowest state in its own cell, so a boundary that binds the mover can have a higher one than the crystal and still carry more. A migration barrier leaves out the cost of forming the defect. Antisites weren't sought beside a guest, while one of the host's own defects stands for any small group that was found with that atom less or more. Too few measurements could be compared to pass or fail our migration barriers in conducting compounds. The mean error of r²SCAN was 1.56 eV for 3 loosely measured activation energies of guests in films of TiN (205% of their size, with all of ours too high). Such measurements disagree widely, and a film may have open gaps between its grains. "], "members": [{"member": "(011) twin boundary", "note": "For Nb in place of Ni, with one Ni vacancy, at the boundary: its route along [100] passes a form with an atom on another element's site, and such routes weren't sought systematically.", "r²SCAN": -0.95, "PBEsol": -0.91, "RPBE": -0.77}, {"member": "(110) twin boundary", "note": "For Nb in place of Ni, with one Ni vacancy, at the boundary: its route along [001] passes a form with an atom on another element's site, and such routes weren't sought systematically.", "r²SCAN": -1.36, "PBEsol": -1.24, "RPBE": -1.19}], "agreement": {"margin": 0.05, "all methods": {"on_each_member's_sign": {"agree": 2, "disagree": 0}, "on_each_pair's_order": {"agree": 1, "disagree": 0}}, "PBEsol against r²SCAN": {"on_each_member's_sign": {"agree": 2, "disagree": 0}, "on_each_pair's_order": {"agree": 1, "disagree": 0}, "mean_difference": 0.08, "mean_absolute_difference_as_percent_of_the_mean_size": 6.9, "mean_absolute_difference_in_changes_between_members_as_percent_of_their_mean_size": 19.5}, "RPBE against r²SCAN": {"on_each_member's_sign": {"agree": 2, "disagree": 0}, "on_each_pair's_order": {"agree": 1, "disagree": 0}, "mean_difference": 0.175, "mean_absolute_difference_as_percent_of_the_mean_size": 15.2, "mean_absolute_difference_in_changes_between_members_as_percent_of_their_mean_size": 2.4}}}, {"quantity": "migration barrier in the easiest direction less the perfect crystal's, in eV", "methods_and_checks": ["r²SCAN forms and saddles in the DFT code, from a learned potential's search, with the other methods as single points on those structures, scaled to their own lattices. They're at 0 K, with one defect in a small periodic cell. Each migration barrier counts from the lowest state in its own cell, so a boundary that binds the mover can have a higher one than the crystal and still carry more. A migration barrier leaves out the cost of forming the defect. Antisites weren't sought beside a guest, while one of the host's own defects stands for any small group that was found with that atom less or more. Too few measurements could be compared to pass or fail our migration barriers in conducting compounds. The mean error of r²SCAN was 1.56 eV for 3 loosely measured activation energies of guests in films of TiN (205% of their size, with all of ours too high). Such measurements disagree widely, and a film may have open gaps between its grains."], "members": [{"member": "(011) twin boundary", "note": "For Nb in place of Ni, with one Ni vacancy, at the boundary: its route along [100] passes a form with an atom on another element's site, and such routes weren't sought systematically.", "r²SCAN": 0.31, "PBEsol": 0.23, "RPBE": 0.16}, {"member": "(110) twin boundary", "note": "For Nb in place of Ni, with one Ni vacancy, at the boundary: its route along [001] passes a form with an atom on another element's site, and such routes weren't sought systematically.", "r²SCAN": 0.31, "PBEsol": 0.26, "RPBE": 0.28}], "agreement": {"margin": 0.05, "all methods": {"on_each_member's_sign": {"agree": 2, "disagree": 0}, "on_each_pair's_order": {"agree": 0, "disagree": 0, "too_close_to_tell": 1}}, "PBEsol against r²SCAN": {"on_each_member's_sign": {"agree": 2, "disagree": 0}, "on_each_pair's_order": {"agree": 0, "disagree": 0, "too_close_to_tell": 1}, "mean_difference": -0.065, "mean_absolute_difference_as_percent_of_the_mean_size": 21.0, "mean_absolute_difference_in_changes_between_members_as_percent_of_their_mean_size": null}, "RPBE against r²SCAN": {"on_each_member's_sign": {"agree": 2, "disagree": 0}, "on_each_pair's_order": {"agree": 0, "disagree": 0, "too_close_to_tell": 1}, "mean_difference": -0.09, "mean_absolute_difference_as_percent_of_the_mean_size": 29.0, "mean_absolute_difference_in_changes_between_members_as_percent_of_their_mean_size": null}}}, {"quantity": "activation energy of that mover's dilute flux in the easiest direction less the perfect crystal's, in eV (with the segregation energy counted)", "methods_and_checks": ["r²SCAN forms and saddles in the DFT code, from a learned potential's search, with the other methods as single points on those structures, scaled to their own lattices. They're at 0 K, with one defect in a small periodic cell. Each migration barrier counts from the lowest state in its own cell, so a boundary that binds the mover can have a higher one than the crystal and still carry more. A migration barrier leaves out the cost of forming the defect. Antisites weren't sought beside a guest, while one of the host's own defects stands for any small group that was found with that atom less or more. Too few measurements could be compared to pass or fail our migration barriers in conducting compounds. The mean error of r²SCAN was 1.56 eV for 3 loosely measured activation energies of guests in films of TiN (205% of their size, with all of ours too high). Such measurements disagree widely, and a film may have open gaps between its grains. "], "members": [{"member": "(011) twin boundary", "note": "For Nb in place of Ni, with one Ni vacancy, at the boundary: its route along [100] passes a form with an atom on another element's site, and such routes weren't sought systematically.", "r²SCAN": -0.64, "PBEsol": -0.68, "RPBE": -0.61}, {"member": "(110) twin boundary", "note": "For Nb in place of Ni, with one Ni vacancy, at the boundary: its route along [001] passes a form with an atom on another element's site, and such routes weren't sought systematically.", "r²SCAN": -1.05, "PBEsol": -0.98, "RPBE": -0.92}], "agreement": {"margin": 0.05, "all methods": {"on_each_member's_sign": {"agree": 2, "disagree": 0}, "on_each_pair's_order": {"agree": 1, "disagree": 0}}, "PBEsol against r²SCAN": {"on_each_member's_sign": {"agree": 2, "disagree": 0}, "on_each_pair's_order": {"agree": 1, "disagree": 0}, "mean_difference": 0.015, "mean_absolute_difference_as_percent_of_the_mean_size": 6.5, "mean_absolute_difference_in_changes_between_members_as_percent_of_their_mean_size": 26.8}, "RPBE against r²SCAN": {"on_each_member's_sign": {"agree": 2, "disagree": 0}, "on_each_pair's_order": {"agree": 1, "disagree": 0}, "mean_difference": 0.08, "mean_absolute_difference_as_percent_of_the_mean_size": 9.5, "mean_absolute_difference_in_changes_between_members_as_percent_of_their_mean_size": 24.4}}}]}